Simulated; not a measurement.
{"material": "Pmc2₁ AlGaN₂(110) [wurtzite (10-10)] on I4/mmm Ca₄P₂O(110)", "family": "junctions of semiconductors and insulators", "design": {"substrate": "Ca4P2O", "film": "AlGaN2", "fit": 1}, "method": "One abrupt interface between two stoichiometric slabs in vacuum, at 0 K, with the film strained to the substrate. Indices are on the axes of each space group's standard setting. Each crystal was relaxed beforehand in r²SCAN+rVV10 in VASP. The learned potential PET-MAD ranked its faces and endings, and with D3 chose the arrangement, and but for magnetic metals and some other magnets set the film's thinning and inner displacements and each slab's far face, which DFT holds as they are. r²SCAN+rVV10 in our DFT code (PAW, 480 eV, dipole correction) relaxed up to 6 Å on each side of the interface, and the same atoms of each slab alone, for up to three pairs of endings. The values are those of the pair with the highest work of separation less the cost of its two cuts, which is the potential's less what the bare slabs gain in DFT. Band edges are those of the unstrained bulk crystals in HSE06, plus any spin–orbit shift from r²SCAN in VASP, lined up by the atoms' potentials in each slab's middle, and followed to the interface along any field there.", "check_against_measurements": {"summary": "The valence offsets were compared with published measurements on 103 pairs, whatever face was measured, and the conduction offsets on 40, many of them derived from measured gaps. They were 0.91 and 0.93 eV off (root mean square). Half of the valence offsets were within 0.38 eV, but 19 missed by over 1 eV, and the worst by 3.9 eV. Sorted afterwards, those with a face that is said to be made neutral by a partly filled plane, or with a warning of a field, did no better than predicting no change, and those with a gap of over 6 eV were about 1.2 eV off. The work and the dipole are unchecked. About a fifth of the library was added after this comparison: most of its magnets, ordered alloys and semimetals, every crystal of over 24 atoms, and those with Pr, Nd or a noble gas.", "properties": {"valence offset": {"bar": "missed, with a mean error in a change of 0.92 eV, against a bar of 0.35 and 1.76 for predicting no change", "least_change_taken_as_resolved": "0.95 eV"}, "conduction offset": {"bar": "missed, with a mean error in a change of 0.70 eV, against a bar of 0.35 and 1.42 for predicting no change", "least_change_taken_as_resolved": "0.95 eV"}}}, "known_limit": "Our DFT code often warns that a k-mesh, which is shifted off Γ, lacks the crystal's symmetry. For 107 bulk crystals with that warning, the HSE06 gaps were within 0.1 eV of VASP's. Its effect on the slabs is untested.", "warnings": ["AlGaN₂ is a small ordered cell, which stands for a crystal whose mixed atoms are usually disordered. Its gap and band edges may differ from a random one's by a few tenths of an eV.", "Nothing tests how far the two crystals would react in time, or whether this interface could be grown. Other faces, endings or oxygen contents can give very different values."], "caution": "Some of these results are doubtful; see the notes after them.", "substrate": {"formula": "Ca4P2O", "space_group": "I4/mmm", "lattice_lengths_A": [4.483, 4.483, 15.008], "face": "(110)", "cells_in_the_ending": 1, "outer_planes_before_relaxing": "Ca, Ca₂P₂O at 1.6 Å (the cut goes through a plane of Ca₂, and leaves it partly filled, with Ca)", "on_the_relaxed_bare_face": "each element's outermost atom lies at a depth of 0.0 Å for Ca, 1.2 Å for O and 1.4 Å for P", "hse06_gap_eV": 2.04, "r2scan_rvv10_gap_without_spin_orbit_coupling_eV": 1.58, "spin_orbit_coupling_included": false, "bare_ionisation_energy_eV": 2.66, "bare_electron_affinity_eV": 0.63}, "film": {"formula": "AlGaN2", "space_group": "Pmc2_1", "lattice_lengths_A": [3.141, 5.435, 5.088], "face": "(110)", "cells_in_the_ending": 1, "outer_planes_before_relaxing": "AlGaN₂, AlGaN₂ at 0.9 Å, AlGaN₂ at 2.7 Å", "on_the_relaxed_bare_face": "each element's outermost atom lies at a depth of 0.0 Å for N, 0.2 Å for Ga and 0.2 Å for Al", "note": "The lattice lengths are the unstrained crystal's, and the bare levels the strained film's.", "hse06_gap_eV": 4.39, "r2scan_rvv10_gap_without_spin_orbit_coupling_eV": 3.55, "spin_orbit_coupling_included": true, "bare_ionisation_energy_eV": 6.76, "bare_electron_affinity_eV": 2.37}, "fit": "3 cells of AlGaN₂(110) on 2 of Ca₄P₂O(110), with [1-10] along [1-10], in 95.1 Å² and 252 atoms; the film is strained by +1.0% and −1.7% in the plane and +0.2% along its normal", "values": {"valence_offset_eV": -2.52, "conduction_offset_eV": -0.16, "work_of_separation_J_per_m2": 1.13, "shortest_distance_across_A": 2.38, "interface_dipole_eV": 1.58, "alignment": "staggered (type II), with the lower conduction edge in AlGaN₂ and the higher valence edge in Ca₄P₂O"}, "standard_errors": {}, "definitions": {"valence_offset_eV": "The film's valence edge less the substrate's.", "conduction_offset_eV": "The film's conduction edge less the substrate's.", "work_of_separation_J_per_m2": "The energy to part the interface into two relaxed slabs, with the film still strained.", "shortest_distance_across_A": "The shortest distance between an atom of the substrate and one of the film.", "interface_dipole_eV": "How far joining raises the film's levels against the substrate's, from where a common vacuum level puts them."}, "search": ["the learned potential PET-MAD, with D3's dispersion, relaxed 32 placings, and has a work of separation of 1.25 J/m² for this one", "Ca₄P₂O ends, before relaxing and in one cell of its face, in Ca, Ca₂P₂O at 1.6 Å (the cut goes through a plane of Ca₂, and leaves it partly filled, with Ca)", "AlGaN₂ ends, before relaxing and in one cell of its face, in AlGaN₂, AlGaN₂ at 0.9 Å, AlGaN₂ at 2.7 Å", "AlGaN₂'s indices are on its ordered cell's axes, and its (110) is the (10-10) face of its parent wurtzite"], "other_endings": [], "bonding": "shortest distance across 2.38 Å (N–Ca, the film's atom first); contacts within 1.17 times their covalent radii and 0.7 Å of both atoms' shortest: N–Ca 9.5 per nm² at 2.38–2.82 Å, Ga–P 1.1 per nm² at 2.43 Å, Al–P 2.1 per nm² at 2.47–2.49 Å, Al–Ca 4.2 per nm² at 2.74–3.20 Å, Ga–Ca 3.2 per nm² at 2.81–3.09 Å", "structure": {"cell_A": [[6.34, 0.0, 0.0], [0.0, 15.008, 0.0], [0.0, 0.0, 50.4]], "symbols": "Ca Ca Ca P P O Ca Ca Ca Ca P P O Ca Ca Ca Ca P P O Ca Ca Ca Ca P P O Ca Ca Ca Ca P P O Ca Ca Ca Ca P P O Ca Ca Ca Ca P P O Ca Ca Ca Ca P P O Ca Ca Ca Ca P P O Ca Ca Ca Ca P P O Ca Ca Ca Ca P P O Ca Ca Ca Ca P P O Ca N Ga Al N N Al Ga N N Ga Al N N Al Ga N N Ga Al N N Al Ga N N Ga Al N N Al Ga N N Ga Al N N Al Ga N N Ga Al N N Al Ga N N Ga Al N N Al Ga N N Ga Al N N Al Ga N N Ga Al N N Al Ga N N Ga Al N N Al Ga N N Ga Al N N Al Ga N N Ga Al N N Al Ga N N Ga Al N N Al Ga N N Ga Al N N Al Ga N N Ga Al N N Al Ga N N Ga Al N N Al Ga N N Ga Al N N Al Ga N N Ga Al N N Al Ga N N Ga Al N N Al Ga N N Ga Al N N Al Ga N N Ga Al N N Al Ga N", "substrate_atoms": 84, "positions_from_the_learned_potential_A": [[1.17, 15.01, 6.59], [3.24, 2.55, 8.1], [0.07, 4.96, 8.11], [3.29, 5.37, 8.05], [0.12, 2.13, 8.04], [3.03, 15.0, 7.79], [4.89, 15.01, 9.22], [1.7, 15.0, 9.61], [6.32, 2.57, 11.08], [3.15, 4.93, 11.08], [0.04, 5.45, 11.08], [3.21, 2.05, 11.07], [6.33, 0.0, 11.03], [1.58, 0.0, 12.62], [4.75, 0.0, 12.62], [3.17, 2.6, 14.2], [0.0, 4.9, 14.2], [3.17, 5.46, 14.2], [0.0, 2.04, 14.2], [3.17, 0.0, 14.2], [4.75, 0.0, 15.79], [1.58, 0.0, 15.79], [6.34, 2.6, 17.37], [3.17, 4.9, 17.37], [0.0, 5.46, 17.37], [3.17, 2.04, 17.37], [0.0, 0.0, 17.37], [1.58, 0.0, 18.96], [4.75, 0.0, 18.96], [3.08, 2.69, 20.36], [6.33, 5.03, 20.57], [3.16, 5.51, 20.61], [0.1, 2.2, 20.4], [3.17, 0.28, 20.68], [4.99, 0.45, 21.98], [1.72, 0.36, 22.51], [6.24, 3.44, 24.57], [3.08, 5.34, 24.05], [6.32, 6.12, 23.94], [3.32, 2.26, 24.12], [6.25, 14.73, 23.55], [4.47, 14.66, 24.91], [4.34, 7.5, 6.59], [0.07, 10.05, 8.1], [3.24, 12.46, 8.11], [0.12, 12.87, 8.05], [3.29, 9.64, 8.04], [6.2, 7.5, 7.79], [1.72, 7.5, 9.22], [4.87, 7.5, 9.61], [3.15, 10.07, 11.08], [6.32, 12.44, 11.08], [3.22, 12.96, 11.08], [0.04, 9.55, 11.07], [3.16, 7.5, 11.03], [4.75, 7.5, 12.62], [1.58, 7.5, 12.62], [6.34, 10.1, 14.2], [3.17, 12.41, 14.2], [6.34, 12.97, 14.2], [3.17, 9.55, 14.2], [6.34, 7.5, 14.2], [1.58, 7.5, 15.79], [4.75, 7.5, 15.79], [3.17, 10.1, 17.37], [0.0, 12.41, 17.37], [3.17, 12.97, 17.37], [6.34, 9.55, 17.37], [3.17, 7.5, 17.37], [4.75, 7.5, 18.96], [1.58, 7.5, 18.96], [6.3, 10.25, 20.23], [3.25, 12.24, 21.0], [6.33, 13.09, 20.47], [3.19, 9.58, 20.23], [6.34, 7.36, 20.53], [1.67, 7.8, 22.01], [4.74, 7.69, 22.14], [4.15, 9.7, 24.51], [0.23, 12.52, 23.33], [3.16, 12.35, 24.04], [6.34, 9.87, 22.9], [3.08, 7.72, 23.85], [1.21, 8.62, 24.89], [1.17, 7.24, 43.8], [1.2, 9.03, 43.58], [4.38, 9.05, 43.58], [4.41, 7.3, 43.81], [5.93, 9.82, 42.98], [5.94, 11.7, 43.02], [2.81, 11.71, 43.03], [2.82, 9.76, 42.92], [5.93, 7.23, 41.14], [5.95, 9.16, 41.08], [2.79, 9.17, 41.08], [2.82, 7.3, 41.1], [4.34, 9.81, 40.24], [4.37, 11.7, 40.23], [1.21, 11.7, 40.23], [1.23, 9.74, 40.2], [4.34, 7.24, 38.42], [4.37, 9.19, 38.41], [1.2, 9.18, 38.4], [1.23, 7.29, 38.37], [2.75, 9.81, 37.52], [2.78, 11.69, 37.5], [5.96, 11.68, 37.49], [5.99, 9.73, 37.47], [2.76, 7.24, 35.69], [2.78, 9.19, 35.68], [5.95, 9.18, 35.67], [5.98, 7.29, 35.65], [1.16, 9.81, 34.79], [1.2, 11.69, 34.77], [4.37, 11.68, 34.76], [4.4, 9.73, 34.75], [1.17, 7.24, 32.97], [1.19, 9.19, 32.95], [4.37, 9.18, 32.94], [4.39, 7.29, 32.92], [5.91, 9.81, 32.07], [5.95, 11.69, 32.05], [2.79, 11.68, 32.03], [2.81, 9.73, 32.02], [5.92, 7.25, 30.23], [5.93, 9.2, 30.24], [2.79, 9.17, 30.23], [2.81, 7.29, 30.15], [4.32, 9.78, 29.33], [4.34, 11.65, 29.35], [1.21, 11.7, 29.32], [1.23, 9.75, 29.33], [4.41, 7.21, 27.45], [4.33, 9.16, 27.48], [1.21, 9.24, 27.55], [1.18, 7.34, 27.35], [2.72, 9.8, 26.54], [2.78, 11.7, 26.45], [5.93, 11.57, 26.86], [5.97, 9.73, 26.57], [1.17, 12.24, 43.8], [1.2, 14.04, 43.58], [4.38, 14.05, 43.58], [4.41, 12.3, 43.81], [5.93, 14.82, 42.98], [5.94, 1.69, 43.02], [2.81, 1.7, 43.03], [2.82, 14.77, 42.92], [5.93, 12.23, 41.14], [5.95, 14.17, 41.08], [2.79, 14.17, 41.08], [2.82, 12.3, 41.1], [4.34, 14.81, 40.24], [4.37, 1.69, 40.23], [1.21, 1.69, 40.23], [1.23, 14.74, 40.2], [4.34, 12.24, 38.42], [4.37, 14.19, 38.41], [1.2, 14.18, 38.4], [1.23, 12.3, 38.37], [2.75, 14.81, 37.52], [2.78, 1.68, 37.5], [5.96, 1.68, 37.49], [5.99, 14.74, 37.47], [2.76, 12.24, 35.69], [2.78, 14.19, 35.68], [5.95, 14.18, 35.67], [5.98, 12.3, 35.65], [1.16, 14.81, 34.79], [1.2, 1.68, 34.77], [4.37, 1.68, 34.76], [4.4, 14.74, 34.75], [1.17, 12.24, 32.97], [1.19, 14.19, 32.95], [4.37, 14.18, 32.94], [4.39, 12.3, 32.92], [5.91, 14.81, 32.07], [5.95, 1.68, 32.05], [2.79, 1.68, 32.03], [2.81, 14.74, 32.02], [5.91, 12.23, 30.21], [5.96, 14.19, 30.25], [2.77, 14.18, 30.25], [2.81, 12.3, 30.19], [4.33, 14.81, 29.44], [4.33, 1.67, 29.39], [1.24, 1.65, 29.35], [1.23, 14.72, 29.3], [4.29, 12.22, 27.52], [4.29, 14.17, 27.65], [1.24, 14.19, 27.43], [1.23, 12.3, 27.39], [2.8, 14.8, 26.66], [2.81, 1.62, 26.52], [5.94, 1.52, 27.06], [5.93, 14.72, 26.75], [1.17, 2.24, 43.8], [1.2, 4.03, 43.58], [4.38, 4.04, 43.58], [4.41, 2.3, 43.81], [5.93, 4.82, 42.98], [5.94, 6.69, 43.02], [2.81, 6.7, 43.03], [2.82, 4.76, 42.92], [5.93, 2.23, 41.14], [5.95, 4.16, 41.08], [2.79, 4.17, 41.08], [2.82, 2.3, 41.1], [4.34, 4.81, 40.24], [4.37, 6.69, 40.23], [1.21, 6.7, 40.23], [1.23, 4.74, 40.2], [4.34, 2.24, 38.42], [4.37, 4.19, 38.41], [1.2, 4.17, 38.4], [1.23, 2.29, 38.37], [2.75, 4.8, 37.52], [2.78, 6.68, 37.5], [5.96, 6.68, 37.49], [5.99, 4.73, 37.47], [2.76, 2.24, 35.69], [2.78, 4.19, 35.68], [5.95, 4.17, 35.67], [5.98, 2.29, 35.65], [1.16, 4.8, 34.79], [1.2, 6.68, 34.77], [4.37, 6.68, 34.76], [4.4, 4.73, 34.75], [1.17, 2.24, 32.97], [1.19, 4.19, 32.95], [4.37, 4.17, 32.94], [4.39, 2.29, 32.92], [5.91, 4.8, 32.07], [5.95, 6.68, 32.05], [2.79, 6.68, 32.03], [2.81, 4.73, 32.02], [5.93, 2.24, 30.22], [5.94, 4.19, 30.22], [2.78, 4.2, 30.23], [2.8, 2.32, 30.21], [4.32, 4.8, 29.33], [4.4, 6.67, 29.32], [1.17, 6.68, 29.31], [1.24, 4.74, 29.28], [4.28, 2.23, 27.57], [4.33, 4.16, 27.47], [1.22, 4.17, 27.47], [1.27, 2.29, 27.41], [2.74, 4.83, 26.55], [2.79, 6.57, 26.96], [5.95, 6.43, 26.39], [5.97, 4.56, 26.65]], "relaxed_positions_A": [[1.17, 15.01, 6.59], [3.24, 2.55, 8.1], [0.07, 4.96, 8.11], [3.29, 5.37, 8.05], [0.12, 2.13, 8.04], [3.03, 15.0, 7.79], [4.89, 15.01, 9.22], [1.7, 15.0, 9.61], [6.32, 2.57, 11.08], [3.15, 4.93, 11.08], [0.04, 5.45, 11.08], [3.21, 2.05, 11.07], [6.33, 0.0, 11.03], [1.58, 0.0, 12.62], [4.75, 0.0, 12.62], [3.17, 2.6, 14.2], [0.0, 4.9, 14.2], [3.17, 5.46, 14.2], [0.0, 2.04, 14.2], [3.17, 0.0, 14.2], [4.75, 0.0, 15.79], [1.58, 0.0, 15.79], [6.34, 2.6, 17.37], [3.17, 4.9, 17.37], [0.0, 5.46, 17.37], [3.17, 2.04, 17.37], [0.0, 0.0, 17.37], [1.58, 0.0, 18.96], [4.75, 0.0, 18.96], [3.09, 2.7, 20.3], [6.33, 5.01, 20.47], [3.15, 5.51, 20.68], [0.09, 2.19, 20.42], [3.16, 0.29, 20.69], [4.97, 0.43, 21.98], [1.68, 0.41, 22.49], [6.16, 3.47, 24.58], [3.03, 5.32, 23.99], [6.27, 6.15, 24.02], [3.32, 2.23, 24.21], [6.24, 14.7, 23.56], [4.48, 14.62, 24.94], [4.34, 7.5, 6.59], [0.07, 10.05, 8.1], [3.24, 12.46, 8.11], [0.12, 12.87, 8.05], [3.29, 9.64, 8.04], [6.2, 7.5, 7.79], [1.72, 7.5, 9.22], [4.87, 7.5, 9.61], [3.15, 10.07, 11.08], [6.32, 12.44, 11.08], [3.22, 12.96, 11.08], [0.04, 9.55, 11.07], [3.16, 7.5, 11.03], [4.75, 7.5, 12.62], [1.58, 7.5, 12.62], [6.34, 10.1, 14.2], [3.17, 12.41, 14.2], [6.34, 12.97, 14.2], [3.17, 9.55, 14.2], [6.34, 7.5, 14.2], [1.58, 7.5, 15.79], [4.75, 7.5, 15.79], [3.17, 10.1, 17.37], [0.0, 12.41, 17.37], [3.17, 12.97, 17.37], [6.34, 9.55, 17.37], [3.17, 7.5, 17.37], [4.75, 7.5, 18.96], [1.58, 7.5, 18.96], [6.31, 10.24, 20.23], [3.23, 12.27, 20.84], [6.33, 13.09, 20.47], [3.19, 9.55, 20.26], [6.33, 7.34, 20.54], [1.65, 7.79, 22.04], [4.73, 7.67, 22.14], [4.14, 9.66, 24.54], [0.27, 12.51, 23.3], [3.18, 12.29, 24.12], [6.32, 9.85, 22.92], [3.05, 7.68, 23.93], [1.17, 8.62, 24.93], [1.2, 7.2, 43.86], [1.22, 9.0, 43.64], [4.4, 9.01, 43.64], [4.43, 7.26, 43.87], [5.95, 9.78, 43.04], [5.97, 11.66, 43.08], [2.83, 11.67, 43.09], [2.84, 9.73, 42.98], [5.95, 7.19, 41.2], [5.97, 9.13, 41.14], [2.82, 9.13, 41.14], [2.85, 7.26, 41.16], [4.36, 9.77, 40.3], [4.39, 11.66, 40.29], [1.23, 11.66, 40.29], [1.26, 9.71, 40.26], [4.37, 7.21, 38.48], [4.39, 9.15, 38.47], [1.23, 9.14, 38.46], [1.25, 7.26, 38.43], [2.77, 9.77, 37.58], [2.81, 11.65, 37.56], [5.98, 11.65, 37.55], [6.01, 9.7, 37.53], [2.78, 7.21, 35.75], [2.8, 9.15, 35.74], [5.98, 9.14, 35.73], [6.0, 7.26, 35.71], [1.18, 9.77, 34.85], [1.22, 11.65, 34.83], [4.4, 11.65, 34.82], [4.43, 9.7, 34.81], [1.19, 7.21, 33.03], [1.22, 9.15, 33.01], [4.39, 9.14, 33.0], [4.42, 7.26, 32.98], [5.94, 9.77, 32.13], [5.97, 11.65, 32.11], [2.81, 11.65, 32.09], [2.84, 9.7, 32.08], [5.95, 7.21, 30.29], [5.96, 9.16, 30.29], [2.81, 9.14, 30.28], [2.84, 7.26, 30.22], [4.35, 9.75, 29.4], [4.36, 11.62, 29.4], [1.23, 11.66, 29.36], [1.25, 9.71, 29.39], [4.43, 7.19, 27.52], [4.35, 9.14, 27.53], [1.23, 9.21, 27.6], [1.2, 7.31, 27.42], [2.75, 9.77, 26.62], [2.8, 11.68, 26.49], [5.94, 11.56, 26.87], [5.99, 9.71, 26.65], [1.2, 12.21, 43.86], [1.22, 14.0, 43.64], [4.4, 14.01, 43.64], [4.43, 12.27, 43.87], [5.95, 14.78, 43.04], [5.97, 1.66, 43.08], [2.83, 1.67, 43.09], [2.84, 14.73, 42.98], [5.95, 12.2, 41.2], [5.97, 14.13, 41.14], [2.82, 14.14, 41.14], [2.85, 12.27, 41.16], [4.36, 14.78, 40.3], [4.39, 1.65, 40.29], [1.23, 1.66, 40.29], [1.26, 14.71, 40.26], [4.37, 12.21, 38.48], [4.39, 14.16, 38.47], [1.23, 14.14, 38.46], [1.25, 12.26, 38.43], [2.77, 14.77, 37.58], [2.81, 1.65, 37.56], [5.98, 1.64, 37.55], [6.01, 14.7, 37.53], [2.78, 12.21, 35.75], [2.8, 14.16, 35.74], [5.98, 14.14, 35.73], [6.0, 12.26, 35.71], [1.18, 14.77, 34.85], [1.22, 1.65, 34.83], [4.4, 1.64, 34.82], [4.43, 14.7, 34.81], [1.19, 12.21, 33.03], [1.22, 14.16, 33.01], [4.39, 14.14, 33.0], [4.42, 12.26, 32.98], [5.94, 14.77, 32.13], [5.97, 1.65, 32.11], [2.81, 1.64, 32.09], [2.84, 14.7, 32.08], [5.94, 12.19, 30.29], [5.98, 14.15, 30.3], [2.79, 14.14, 30.3], [2.83, 12.27, 30.26], [4.35, 14.78, 29.51], [4.35, 1.65, 29.44], [1.26, 1.62, 29.39], [1.26, 14.68, 29.37], [4.31, 12.2, 27.59], [4.32, 14.15, 27.7], [1.26, 14.17, 27.48], [1.26, 12.27, 27.46], [2.82, 14.79, 26.74], [2.84, 1.61, 26.57], [5.96, 1.51, 27.07], [5.95, 14.71, 26.81], [1.2, 2.2, 43.86], [1.22, 3.99, 43.64], [4.4, 4.01, 43.64], [4.43, 2.26, 43.87], [5.95, 4.78, 43.04], [5.97, 6.66, 43.08], [2.83, 6.67, 43.09], [2.84, 4.72, 42.98], [5.95, 2.19, 41.2], [5.97, 4.13, 41.14], [2.82, 4.13, 41.14], [2.85, 2.26, 41.16], [4.36, 4.77, 40.3], [4.39, 6.66, 40.29], [1.23, 6.66, 40.29], [1.26, 4.7, 40.26], [4.37, 2.2, 38.48], [4.39, 4.15, 38.47], [1.23, 4.14, 38.46], [1.25, 2.26, 38.43], [2.77, 4.77, 37.58], [2.81, 6.65, 37.56], [5.98, 6.64, 37.55], [6.01, 4.69, 37.53], [2.78, 2.2, 35.75], [2.8, 4.15, 35.74], [5.98, 4.14, 35.73], [6.0, 2.26, 35.71], [1.18, 4.77, 34.85], [1.22, 6.65, 34.83], [4.4, 6.64, 34.82], [4.43, 4.69, 34.81], [1.19, 2.2, 33.03], [1.22, 4.15, 33.01], [4.39, 4.14, 33.0], [4.42, 2.26, 32.98], [5.94, 4.77, 32.13], [5.97, 6.65, 32.11], [2.81, 6.64, 32.09], [2.84, 4.69, 32.08], [5.96, 2.2, 30.29], [5.97, 4.15, 30.27], [2.81, 4.17, 30.28], [2.82, 2.29, 30.28], [4.35, 4.77, 29.4], [4.42, 6.64, 29.37], [1.2, 6.64, 29.34], [1.26, 4.71, 29.35], [4.31, 2.21, 27.64], [4.34, 4.14, 27.52], [1.25, 4.15, 27.52], [1.3, 2.26, 27.49], [2.76, 4.82, 26.61], [2.82, 6.58, 26.93], [5.97, 6.4, 26.42], [5.99, 4.53, 26.71]], "largest_force_eV_per_A": 0.069}, "notes_on_the_results": {"warnings": ["Ca₄P₂O's bare levels, and so the dipole, are those of its partly filled plane, and may be far from a real surface's. So may the line-up, where the crystals hardly bond.", "The joined cell has rearranged, moving an atom of Ca in Ca₄P₂O by 1.3 Å, and another search could end elsewhere."]}, "run_times": ["structure search with the learned potential PET-MAD and D3 (252 atoms): 670 s on 16 vCPUs (AMD EPYC).", "r²SCAN+rVV10 potentials and edges of a bulk crystal in our DFT code, 2 runs (7 to 8 atoms): 5 s each on 16 vCPUs (AMD EPYC).", "HSE06 band edges of a bulk crystal in our DFT code, 2 runs (7 to 8 atoms): 6 to 7 s each on 16 vCPUs (AMD EPYC).", "r²SCAN+rVV10 relaxation of a slab in our DFT code, 3 runs (84 to 252 atoms): 158 to 2,347 s each on 16 vCPUs (AMD EPYC, Intel Xeon).", "r²SCAN+rVV10 single point of a slab in our DFT code, 3 runs (84 to 252 atoms): 56 to 896 s each on 16 vCPUs (AMD EPYC, Intel Xeon)."]}